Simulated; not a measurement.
{"material": "P-3m1 Ag₂F(01-11) on Fm-3m HfO₂(111)", "family": "metals on semiconductors and insulators", "design": {"substrate": "HfO2 Fm-3m", "film": "Ag2F", "fit": 1}, "method": "One abrupt interface between two stoichiometric slabs in vacuum, at 0 K, with the film strained to the substrate. Indices are on the axes of each space group's standard setting. Each crystal was relaxed beforehand in r²SCAN+rVV10 in VASP. The learned potential PET-MAD ranked its faces and endings, and with D3 chose the arrangement, and but for magnetic metals and some other magnets set the film's thinning and inner displacements and each slab's far face, which DFT holds as they are. r²SCAN+rVV10 in our DFT code (PAW, 480 eV, dipole correction) relaxed up to 6 Å on each side of the interface, and the same atoms of each slab alone, for up to three pairs of endings. The values are those of the pair with the highest work of separation less the cost of its two cuts, which is the potential's less what the bare slabs gain in DFT. Band edges are those of the unstrained bulk crystals in HSE06, plus any spin–orbit shift from r²SCAN in VASP, lined up by the atoms' potentials in each slab's middle, and followed to the interface along any field there.", "check_against_measurements": {"summary": "The barriers were compared with published measurements on 249 pairs, whatever face was measured and with a pair's two barriers related by its measured gap, and were 0.45 eV off for electrons and 0.53 for holes (root mean square), with the largest misses on wide gaps. Their differences between two substrates under one metal beat predicting none, though for electrons only narrowly without the gaps of over 5 eV, but those between two metals on one substrate didn't: they were 0.44 eV off against 0.38, though 70% of those measured at 0.2 eV or more had the right sign. The works were compared with those of 62 pairs, mostly from liquid drops on ceramics or glass and then raised by 28% (the median by which the solid metals' calculated surface energies exceed their liquids' measured surface tensions), and were 0.76 J/m² too high on average, most of all on nitrides, SiC and diamond, and their differences were worse than predicting none (1.04 against 0.54 J/m²). The dipole is unchecked. Where two metals' barriers were calculated to differ by 0.65 eV or more, the measured difference was typically a third of that, so a ranking of metals is the calculation's, and may not hold in real contacts. The 25 electron barriers that were calculated at 0.6 eV or less, with 1.5 eV or more for holes, were 0.5 eV too low on average. About a fifth of the library was added after this comparison: most of its magnets, ordered alloys and semimetals, every crystal of over 24 atoms, and those with Pr, Nd or a noble gas. Eleven electron barriers with those metals, seven of them Cr's, were then 0.77 eV off, or 0.43 without Cr on BN, which was 2.2 eV too low. Three more were stopped unfinished.", "properties": {"electron barrier": {"bar": "missed, with an error in a change of substrate of 0.63 eV, against a bar of 0.40 and 1.31 for predicting no change", "least_change_taken_as_resolved": "0.65 eV"}, "hole barrier": {"bar": "missed, with an error in a change of substrate of 0.80 eV, against a bar of 0.40 and 1.71 for predicting no change", "least_change_taken_as_resolved": "0.8 eV"}}, "failed": {"a barrier's change between two metals on one substrate": "an error of 0.44 eV, against a bar of 0.40 and 0.38 for predicting no change", "work of separation": "an error in a change of 1.04 J/m², against a bar of 0.45 and 0.54 for predicting no change"}}, "known_limit": "Against measurements of liquid metals on crystals with a gap, this method's works of separation did worse than predicting no change. They are those of ideal, clean faces, and can be many times the measured ones, above all on diamond, SiC and nitrides. Our DFT code often warns that a k-mesh, which is shifted off Γ, lacks the crystal's symmetry. For 107 bulk crystals with that warning, the HSE06 gaps were within 0.1 eV of VASP's. Its effect on the slabs is untested.", "warnings": ["Nothing tests how far the two crystals would react in time, or whether this interface could be grown. Other faces, endings or oxygen contents can give very different values."], "caution": "Some of these results are doubtful; see the notes after them.", "substrate": {"formula": "HfO2", "space_group": "Fm-3m", "lattice_lengths_A": [5.038, 5.038, 5.038], "face": "(111)", "cells_in_the_ending": 1, "outer_planes_before_relaxing": "O, Hf at 0.7 Å, O at 1.5 Å, O at 2.9 Å", "on_the_relaxed_bare_face": "each element's outermost atom lies at a depth of 0.0 Å for O and 0.8 Å for Hf", "hse06_gap_eV": 5.43, "r2scan_rvv10_gap_without_spin_orbit_coupling_eV": 4.29, "spin_orbit_coupling_included": true, "bare_ionisation_energy_eV": 7.87, "bare_electron_affinity_eV": 2.43}, "film": {"formula": "Ag2F", "space_group": "P-3m1", "lattice_lengths_A": [2.97, 2.97, 5.714], "face": "(01-11)", "cells_in_the_ending": 1, "outer_planes_before_relaxing": "Ag₂F, Ag₂F at 2.4 Å", "on_the_relaxed_bare_face": "each element's outermost atom lies at a depth of 0.0 Å for F and 0.1 Å for Ag", "note": "The lattice lengths are the unstrained crystal's, and the bare levels the strained film's.", "bare_work_function_eV": 4.7}, "fit": "4 cells of Ag₂F(01-11) on 7 of HfO₂(111), with [2-1-10] along [1-21], in 76.9 Å² and 207 atoms; the film is strained by +3.9% and −0.5% in the plane and −1.2% along its normal", "values": {"electron_barrier_eV": 2.74, "hole_barrier_eV": 2.69, "work_of_separation_J_per_m2": 1.17, "shortest_distance_across_A": 2.05, "interface_dipole_eV": -0.48}, "standard_errors": {}, "definitions": {"electron_barrier_eV": "The substrate's conduction edge less the Fermi level.", "hole_barrier_eV": "The Fermi level less the substrate's valence edge.", "work_of_separation_J_per_m2": "The energy to part the interface into two relaxed slabs, with the film still strained.", "shortest_distance_across_A": "The shortest distance between an atom of the substrate and one of the film.", "interface_dipole_eV": "How far joining raises the film's levels against the substrate's, from where a common vacuum level puts them."}, "search": ["the learned potential PET-MAD, with D3's dispersion, relaxed 32 placings, and has a work of separation of 1.22 J/m² for this one", "HfO₂ ends, before relaxing and in one cell of its face, in O, Hf at 0.7 Å, O at 1.5 Å, O at 2.9 Å", "Ag₂F ends, before relaxing and in one cell of its face, in Ag₂F, Ag₂F at 2.4 Å"], "other_endings": [], "bonding": "shortest distance across 2.05 Å (F–Hf, the film's atom first); contacts within 1.17 times their covalent radii and 0.7 Å of both atoms' shortest: F–Hf 3.9 per nm² at 2.05–2.16 Å, Ag–O 5.2 per nm² at 2.23–2.47 Å, Ag–Hf 2.6 per nm² at 3.33–3.54 Å", "structure": {"cell_A": [[0.0, 6.17, 0.0], [-12.468, -3.085, 0.0], [0.0, 0.0, 44.8]], "symbols": "O Hf O O Hf O O Hf O O Hf O O Hf O O Hf O O Hf O O Hf O O Hf O O Hf O O Hf O O Hf O O Hf O O Hf O O Hf O O Hf O O Hf O O Hf O O Hf O O Hf O O Hf O O Hf O O Hf O O Hf O O Hf O O Hf O O Hf O O Hf O O Hf O O Hf O O Hf O O Hf O O Hf O O Hf O O Hf O O Hf O O Hf O O Hf O O Hf O O Hf O O Hf O O Hf O O Hf O O Hf O O Hf O O Hf O O Hf O O Hf O O Hf O Ag F Ag Ag F Ag Ag F Ag Ag F Ag Ag F Ag Ag F Ag Ag F Ag Ag F Ag Ag F Ag Ag F Ag Ag F Ag Ag F Ag Ag F Ag Ag F Ag Ag F Ag Ag F Ag Ag F Ag Ag F Ag Ag F Ag Ag F Ag", "substrate_atoms": 147, "positions_from_the_learned_potential_A": [[-10.69, 2.06, 7.01], [-10.69, -0.01, 7.81], [-8.9, 1.03, 8.54], [-10.69, -0.0, 9.94], [-8.91, 1.03, 10.69], [-10.69, 2.06, 11.41], [-8.91, 1.03, 12.88], [-10.69, 2.06, 13.61], [-10.69, 0.0, 14.34], [-10.69, 2.06, 15.79], [-10.69, -0.0, 16.52], [-8.91, 1.03, 17.24], [-10.69, -0.0, 18.7], [-8.91, 1.03, 19.43], [-10.69, 2.06, 20.15], [-8.86, 1.0, 21.64], [-10.76, 2.06, 22.31], [-10.75, 0.06, 23.1], [-10.92, 2.16, 24.51], [-10.8, -0.03, 25.15], [-9.19, 1.05, 26.04], [-7.12, 2.06, 7.01], [-7.13, -0.01, 7.81], [-5.34, 1.03, 8.54], [-7.12, -0.0, 9.94], [-5.35, 1.03, 10.69], [-7.12, 2.06, 11.41], [-5.34, 1.03, 12.88], [-7.12, 2.06, 13.61], [-7.12, 0.0, 14.34], [-7.12, 2.06, 15.79], [-7.12, 0.0, 16.52], [-5.34, 1.03, 17.24], [-7.12, 0.0, 18.7], [-5.34, 1.03, 19.43], [-7.12, 2.06, 20.15], [-5.31, 1.12, 21.68], [-7.09, 2.06, 22.43], [-7.05, -0.05, 23.11], [-6.96, 1.88, 24.74], [-7.29, -0.12, 25.27], [-4.63, 1.42, 26.45], [-8.9, -1.03, 7.01], [-8.91, 3.08, 7.81], [-7.12, 4.11, 8.54], [-8.91, 3.08, 9.94], [-7.13, 4.11, 10.69], [-8.91, -1.03, 11.41], [-7.12, 4.11, 12.88], [-8.91, -1.03, 13.61], [-8.91, 3.09, 14.34], [-8.91, -1.03, 15.79], [-8.91, 3.09, 16.52], [-7.12, 4.11, 17.24], [-8.91, 3.09, 18.7], [-7.12, 4.11, 19.43], [-8.91, -1.03, 20.15], [-7.17, 4.08, 21.61], [-8.87, -0.99, 22.29], [-8.85, 2.96, 23.21], [-8.97, -1.0, 24.43], [-8.99, 3.04, 25.23], [-7.37, 4.01, 26.03], [-3.56, 2.06, 7.01], [-3.57, -0.01, 7.81], [-1.78, 1.03, 8.54], [-3.56, -0.0, 9.94], [-1.79, 1.03, 10.69], [-3.56, 2.06, 11.41], [-1.78, 1.03, 12.88], [-3.56, 2.06, 13.61], [-3.56, 0.0, 14.34], [-3.56, 2.06, 15.79], [-3.56, 0.0, 16.52], [-1.78, 1.03, 17.24], [-3.56, 0.0, 18.7], [-1.78, 1.03, 19.43], [-3.56, 2.06, 20.15], [-1.9, 1.11, 21.67], [-3.58, 2.11, 22.33], [-3.63, -0.15, 23.16], [-3.53, 2.07, 24.39], [-3.51, 0.12, 25.26], [-1.76, 1.19, 26.22], [-5.34, -1.03, 7.01], [-5.35, 3.08, 7.81], [-3.56, 4.11, 8.54], [-5.34, 3.08, 9.94], [-3.57, 4.11, 10.69], [-5.34, -1.03, 11.41], [-3.56, 4.11, 12.88], [-5.34, -1.03, 13.61], [-5.34, 3.09, 14.34], [-5.34, -1.03, 15.79], [-5.34, 3.09, 16.52], [-3.56, 4.11, 17.24], [-5.34, 3.09, 18.7], [-3.56, 4.11, 19.43], [-5.34, -1.03, 20.15], [-3.59, 4.06, 21.61], [-5.35, -1.04, 22.32], [-5.45, 3.28, 23.27], [-5.38, -0.85, 25.01], [-5.34, 3.14, 25.51], [-3.34, 4.17, 26.05], [-12.47, -1.03, 7.01], [-0.0, 6.16, 7.81], [-10.69, -2.06, 8.54], [-12.47, 3.08, 9.94], [-10.69, -2.06, 10.69], [-0.0, 2.06, 11.41], [-10.69, -2.06, 12.88], [0.0, 2.06, 13.61], [-0.0, 0.0, 14.34], [0.0, 2.06, 15.79], [-0.0, 0.0, 16.52], [-10.69, -2.06, 17.24], [-0.0, 0.0, 18.7], [-10.69, -2.06, 19.43], [0.0, 2.06, 20.15], [-10.57, -2.02, 21.65], [-0.0, 2.04, 22.32], [-0.01, 6.17, 22.66], [-12.43, -1.28, 24.48], [-12.46, 3.07, 25.58], [-10.55, -2.0, 26.14], [-1.78, 5.14, 7.01], [-1.78, 3.08, 7.81], [-12.47, 1.03, 8.54], [-1.78, 3.08, 9.94], [-0.01, 4.11, 10.69], [-1.78, 5.14, 11.41], [-0.0, 4.11, 12.88], [-1.78, 5.14, 13.61], [-1.78, 3.09, 14.34], [-1.78, 5.14, 15.79], [-1.78, 3.09, 16.52], [-0.0, 4.11, 17.24], [-1.78, 3.09, 18.7], [0.0, 4.11, 19.43], [-1.78, 5.14, 20.15], [-12.47, 0.96, 21.55], [-1.75, 5.18, 22.36], [-1.68, 3.2, 23.16], [-1.62, 5.38, 24.55], [-1.77, 3.09, 25.21], [-0.05, 3.9, 26.03], [-5.24, 0.65, 37.65], [-3.31, 2.21, 37.79], [-1.4, 0.65, 37.55], [-4.29, 2.2, 35.38], [-2.41, 0.66, 35.29], [-0.44, 2.19, 35.25], [-3.27, 0.69, 33.06], [-1.34, 2.19, 33.0], [-11.88, -2.48, 32.94], [-2.29, 2.23, 30.77], [-0.26, 0.69, 30.63], [-4.6, 0.54, 30.62], [-1.58, 0.75, 28.56], [-12.25, 2.77, 27.62], [-3.87, 2.06, 28.42], [-11.47, -0.89, 37.65], [-9.55, 0.67, 37.79], [-7.64, -0.89, 37.55], [-10.53, 0.65, 35.38], [-8.65, -0.88, 35.29], [-6.67, 0.64, 35.25], [-9.5, -0.85, 33.06], [-7.57, 0.65, 33.0], [-5.64, -0.94, 32.94], [-8.48, 0.69, 30.74], [-6.48, -0.97, 30.59], [-10.86, -0.82, 30.64], [-7.8, -1.07, 28.58], [-5.51, 3.66, 27.63], [-9.94, 0.85, 28.33], [-5.24, 3.74, 37.65], [-3.31, 5.29, 37.79], [-1.4, 3.74, 37.55], [-4.29, -0.89, 35.38], [-2.41, 3.75, 35.29], [-0.44, 5.27, 35.25], [-3.27, 3.77, 33.06], [-1.34, 5.28, 33.0], [-11.88, 0.6, 32.94], [-2.26, 5.26, 30.74], [-0.33, 3.86, 30.72], [-4.64, 3.67, 30.65], [-1.29, 3.69, 28.44], [-11.78, -0.57, 28.44], [-3.71, 5.08, 28.34], [-11.47, 2.2, 37.65], [-9.55, 3.75, 37.79], [-7.64, 2.19, 37.55], [-10.53, -2.43, 35.38], [-8.65, 2.2, 35.29], [-6.67, 3.73, 35.25], [-9.5, 2.23, 33.06], [-7.57, 3.73, 33.0], [-5.64, 2.15, 32.94], [-8.56, 3.69, 30.78], [-6.44, 2.07, 30.49], [-10.9, 2.19, 30.64], [-7.65, 2.34, 28.41], [-6.86, 0.41, 27.23], [-10.16, -2.4, 28.38]], "relaxed_positions_A": [[-10.69, 2.06, 7.01], [-10.69, -0.01, 7.81], [-8.9, 1.03, 8.54], [-10.69, -0.0, 9.94], [-8.91, 1.03, 10.69], [-10.69, 2.06, 11.41], [-8.91, 1.03, 12.88], [-10.69, 2.06, 13.61], [-10.69, 0.0, 14.34], [-10.69, 2.06, 15.79], [-10.69, 0.0, 16.52], [-8.91, 1.03, 17.24], [-10.69, 0.0, 18.7], [-8.91, 1.03, 19.43], [-10.69, 2.06, 20.15], [-8.88, 1.0, 21.63], [-10.75, 2.06, 22.32], [-10.76, 0.07, 23.11], [-10.93, 2.18, 24.5], [-10.8, -0.04, 25.16], [-9.19, 1.05, 26.02], [-7.12, 2.06, 7.01], [-7.13, -0.01, 7.81], [-5.34, 1.03, 8.54], [-7.12, -0.0, 9.94], [-5.35, 1.03, 10.69], [-7.12, 2.06, 11.41], [-5.34, 1.03, 12.88], [-7.12, 2.06, 13.61], [-7.12, 0.0, 14.34], [-7.12, 2.06, 15.79], [-7.12, 0.0, 16.52], [-5.34, 1.03, 17.24], [-7.12, 0.0, 18.7], [-5.34, 1.03, 19.43], [-7.12, 2.06, 20.15], [-5.32, 1.11, 21.68], [-7.09, 2.06, 22.45], [-7.07, -0.05, 23.09], [-6.95, 1.87, 24.71], [-7.3, -0.12, 25.27], [-4.63, 1.43, 26.44], [-8.9, -1.03, 7.01], [-8.91, 3.08, 7.81], [-7.12, 4.11, 8.54], [-8.91, 3.08, 9.94], [-7.13, 4.11, 10.69], [-8.91, -1.03, 11.41], [-7.12, 4.11, 12.88], [-8.91, -1.03, 13.61], [-8.91, 3.09, 14.34], [-8.91, -1.03, 15.79], [-8.91, 3.09, 16.52], [-7.12, 4.11, 17.24], [-8.91, 3.09, 18.7], [-7.12, 4.11, 19.43], [-8.91, -1.03, 20.15], [-7.17, 4.08, 21.61], [-8.87, -1.0, 22.3], [-8.85, 2.95, 23.2], [-8.98, -1.01, 24.43], [-8.99, 3.04, 25.23], [-7.36, 4.01, 25.98], [-3.56, 2.06, 7.01], [-3.57, -0.01, 7.81], [-1.78, 1.03, 8.54], [-3.56, -0.0, 9.94], [-1.79, 1.03, 10.69], [-3.56, 2.06, 11.41], [-1.78, 1.03, 12.88], [-3.56, 2.06, 13.61], [-3.56, 0.0, 14.34], [-3.56, 2.06, 15.79], [-3.56, 0.0, 16.52], [-1.78, 1.03, 17.24], [-3.56, 0.0, 18.7], [-1.78, 1.03, 19.43], [-3.56, 2.06, 20.15], [-1.9, 1.12, 21.67], [-3.58, 2.11, 22.33], [-3.62, -0.14, 23.15], [-3.52, 2.06, 24.39], [-3.52, 0.12, 25.26], [-1.76, 1.19, 26.23], [-5.34, -1.03, 7.01], [-5.35, 3.08, 7.81], [-3.56, 4.11, 8.54], [-5.34, 3.08, 9.94], [-3.57, 4.11, 10.69], [-5.34, -1.03, 11.41], [-3.56, 4.11, 12.88], [-5.34, -1.03, 13.61], [-5.34, 3.09, 14.34], [-5.34, -1.03, 15.79], [-5.34, 3.09, 16.52], [-3.56, 4.11, 17.24], [-5.34, 3.09, 18.7], [-3.56, 4.11, 19.43], [-5.34, -1.03, 20.15], [-3.59, 4.06, 21.6], [-5.35, -1.03, 22.35], [-5.44, 3.27, 23.27], [-5.38, -0.83, 24.95], [-5.34, 3.14, 25.52], [-3.36, 4.18, 26.01], [-12.47, -1.03, 7.01], [-0.0, 6.16, 7.81], [-10.69, -2.06, 8.54], [-12.47, 3.08, 9.94], [-10.69, -2.06, 10.69], [-0.0, 2.06, 11.41], [-10.69, -2.06, 12.88], [0.0, 2.06, 13.61], [0.0, 0.0, 14.34], [0.0, 2.06, 15.79], [0.0, 0.0, 16.52], [-10.69, -2.06, 17.24], [0.0, 0.0, 18.7], [-10.69, -2.06, 19.43], [0.0, 2.06, 20.15], [-10.57, -2.02, 21.65], [-0.0, 2.04, 22.33], [-0.01, 6.16, 22.62], [-12.44, -1.3, 24.47], [-12.46, 3.07, 25.6], [-10.55, -1.99, 26.13], [-1.78, 5.14, 7.01], [-1.78, 3.08, 7.81], [-12.47, 1.03, 8.54], [-1.78, 3.08, 9.94], [-0.01, 4.11, 10.69], [-1.78, 5.14, 11.41], [0.0, 4.11, 12.88], [-1.78, 5.14, 13.61], [-1.78, 3.09, 14.34], [-1.78, 5.14, 15.79], [-1.78, 3.09, 16.52], [0.0, 4.11, 17.24], [-1.78, 3.09, 18.7], [0.0, 4.11, 19.43], [-1.78, 5.14, 20.15], [-12.46, 0.95, 21.55], [-1.75, 5.18, 22.37], [-1.69, 3.21, 23.17], [-1.61, 5.41, 24.54], [-1.78, 3.07, 25.22], [-0.06, 3.91, 26.01], [-5.18, 0.64, 37.68], [-3.25, 2.2, 37.81], [-1.34, 0.64, 37.58], [-4.23, 2.19, 35.41], [-2.35, 0.65, 35.31], [-0.38, 2.18, 35.27], [-3.21, 0.68, 33.09], [-1.28, 2.18, 33.03], [-11.81, -2.49, 32.96], [-2.26, 2.21, 30.79], [-0.19, 0.66, 30.64], [-4.54, 0.53, 30.65], [-1.58, 0.7, 28.59], [-12.23, 2.76, 27.62], [-3.85, 2.06, 28.43], [-11.41, -0.9, 37.68], [-9.49, 0.66, 37.81], [-7.57, -0.9, 37.58], [-10.47, 0.64, 35.41], [-8.58, -0.89, 35.31], [-6.61, 0.63, 35.27], [-9.44, -0.86, 33.09], [-7.51, 0.64, 33.03], [-5.58, -0.95, 32.96], [-8.45, 0.67, 30.77], [-6.44, -0.96, 30.58], [-10.82, -0.83, 30.67], [-7.79, -1.07, 28.6], [-5.51, 3.66, 27.61], [-9.93, 0.83, 28.36], [-5.18, 3.73, 37.68], [-3.25, 5.28, 37.81], [-1.34, 3.73, 37.58], [-4.23, -0.9, 35.41], [-2.35, 3.73, 35.31], [-0.38, 5.26, 35.27], [-3.21, 3.76, 33.09], [-1.28, 5.26, 33.03], [-11.81, 0.59, 32.96], [-2.23, 5.23, 30.76], [-0.3, 3.81, 30.73], [-4.6, 3.66, 30.69], [-1.28, 3.66, 28.46], [-11.78, -0.6, 28.39], [-3.68, 5.05, 28.37], [-11.41, 2.18, 37.68], [-9.49, 3.74, 37.81], [-7.57, 2.18, 37.58], [-10.47, -2.44, 35.41], [-8.58, 2.19, 35.31], [-6.61, 3.72, 35.27], [-9.44, 2.22, 33.09], [-7.51, 3.72, 33.03], [-5.58, 2.14, 32.96], [-8.55, 3.69, 30.8], [-6.42, 2.05, 30.49], [-10.84, 2.16, 30.68], [-7.65, 2.34, 28.44], [-6.86, 0.4, 27.21], [-10.13, -2.42, 28.4]], "largest_force_eV_per_A": 0.051}, "notes_on_the_results": {"warnings": ["The joined cell has rearranged, moving an atom of F in Ag₂F by 1.9 Å, and another search could end elsewhere.", "The crystals have begun to react or mix, and the values include that. These atoms have lost at least half of their shortest bonds to their own crystal, and are bonded to the other: 1 F of Ag₂F (from Ag to Hf)."]}, "run_times": ["structure search with the learned potential PET-MAD and D3 (207 atoms): 646 s on 16 vCPUs (Intel Xeon).", "r²SCAN+rVV10 potentials and edges of a bulk crystal in our DFT code (3 atoms): 7 s on 16 vCPUs (Intel Xeon).", "HSE06 band edges of a bulk crystal in our DFT code (3 atoms): 8 s on 16 vCPUs (Intel Xeon).", "r²SCAN+rVV10 relaxation of a slab in our DFT code, 3 runs (60 to 207 atoms): 63 to 1,283 s each on 16 vCPUs (AMD EPYC).", "r²SCAN+rVV10 single point of a slab in our DFT code (207 atoms): 534 s on 60 vCPUs (AMD EPYC).", "r²SCAN+rVV10 single point of a slab in our DFT code, 2 runs (60 to 147 atoms): 83 to 384 s each on 16 vCPUs (AMD EPYC)."]}